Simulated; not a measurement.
{"reaction": "Si(CH3)3(N(CH3)2) + AlH3 → SiH(CH3)3 + AlH2(N(CH3)2)", "what": "Exchange of ligands in the gas: N(CH3)2 on Si changes places with H on the Al of AlH3.", "about": "One reaction of two uncharged molecules in the gas. The first is a precursor for atomic layer or chemical vapour deposition, a fragment of one or the product of its earlier exchanges, and the other a co-reactant, etchant, by-product or radical that it may meet. Such reactions run where doses overlap, and are only analogues of those on a surface. The reaction was listed by rule, so the same pair may react faster in another way, and its molecules may never have been made. Each is taken as a monomer, though some, such as BH3 and many of Al's, dimerise. Formulas show which atoms are joined, and no multiple bonds.", "method": {"program": "PySCF 2.15.1, in Gaussian basis sets with density fitting. Elements beyond Kr have scalar-relativistic core potentials, and lighter ones no relativity.", "search": "The learned potential OrbMol-v2 searched each molecule's shapes, conformers and spins. It sought the path from random guesses with the bonds half made, and by drawing the free molecules together, and followed each saddle down on both sides. Isomers of one complex are taken to interconvert freely.", "structures": "The lowest few forms of each molecule and the lowest path's saddles were relaxed in ωB97X-D3(BJ), in def2-TZVP with def2-SVP on C and H. So were that path's intermediates, and the reactants' complex and the deepest one where the potential binds them by over 34 kJ/mol, in one whole spin. That functional also gave the harmonic vibrations (by finite differences), the dipoles, the Mayer bond orders and the Hirshfeld charges, whose free atoms are spherical, spin-restricted Hartree–Fock ones.", "energies": "Single points on those structures in def2-TZVPD, with no counterpoise correction. ωB97M-V is the main method, and each molecule has the spin that is lowest in it. Open shells are unrestricted, and so is a singlet saddle, pair's complex or molecule with a partly filled d shell, where ωB97X-D3(BJ) finds that lower. Those states were tested for stability only in that functional, from which the others start. The d⁰ molecules of Cr, Ru and Os were tested too, unless a doubt says otherwise, but are taken as open shells only where all four functionals prefer that by 8 kJ/mol or more, since exact exchange favours it. Other singlet molecules are restricted and untested. r²SCAN has no exact exchange, and usually puts barriers too low. Spin–orbit coupling is left out, but for the levels of free O, OH and halogen atoms, which are from separate first-order PBE0 runs in our DFT code.", "CCSD(T)": "On restricted Hartree–Fock orbitals with a frozen core, in def2-TZVPP, plus MP2's change on going to def2-QZVPP. It isn't extrapolated to a complete basis. Transition metals' outer s and p shells, and the d shells of Ga to Br and In to I, are correlated in these valence bases with no counterpoise correction, which overbinds their saddles and complexes (by up to 26 kJ/mol, or 39%, in a few tests in MP2).", "thermal_terms": "Ideal gases at 1 bar, of rigid rotors with unscaled harmonic vibrations, each in one conformer. The entropy of modes under about 100 cm⁻¹ is damped by Grimme's formula. All the methods share these terms.", "rates": "Transition-state theory from the free reactants over each saddle, with Eckart's tunnelling. That is in series with their meeting, as hard spheres 5 Å across, and with the products' parting, by detailed balance with such a meeting (or for a single product, with its falling apart at kT/h). They're forward rates, in the limit of high pressure, with any complex in a steady state. An error of 10 kJ/mol changes one eightfold at 300 °C. The shared entropies' error can be tenfold too, and isn't in the spread."}, "known_errors": ["Against measurements on small molecules, ωB97M-V missed three of our five marks. Its reaction enthalpies are off by 7 kJ/mol on average (8%) in 27 cases with no transition metal, which passed, and by 20 (24%) in 14 with one, which missed. Its 16 rates of abstraction are off threefold on average, which passed. Its 12 other rates are off twentyfold, and their changes between like cases by 106%, which missed. The worst are its only two of transition metals: Ti(NMe2)4 with NH3 is ten million times too slow, for no known reason, and Fe(CO)4 with H2, which changes spin, 20,000 times too fast. Its 20 activation energies are off by 7 kJ/mol (42%), which missed. In that order CCSD(T), which lacks that Ti case, is off by 6%, 16%, elevenfold, eightfold and 21%. Four more cases have no calculated rate. Nearly all the rates are of silanes and germanes, and none is of Mo, W, Ru, Rh or Ir, nor of an exchange between centres, a silylation, an addition to an oxo or a transfer of O.", "In 47 random cases with a rate, most of them small, a separate search from other random starts gave one over ten times higher in 1 (2%), by 300,000 times, and over ten times lower in 2.", "DFT refines only the potential's lowest saddle for a stage, unless that fails. "], "molecules": {"Si(CH3)3(N(CH3)2)": {"spin": "singlet", "reacting_bonds": ["Si–N 1.74 Å, order 1.07"], "charges_e": ["Si +0.41"], "dipole_D": 0.31, "symmetry_number": 1}, "AlH3": {"spin": "singlet", "reacting_bonds": ["Al–H 1.59 Å, order 0.95"], "charges_e": ["Al +0.49"], "dipole_D": 0.0, "symmetry_number": 6}, "SiH(CH3)3": {"spin": "singlet", "reacting_bonds": ["Si–H 1.49 Å, order 0.94"], "charges_e": ["Si +0.36"], "dipole_D": 0.64, "symmetry_number": 3}, "AlH2(N(CH3)2)": {"spin": "singlet", "reacting_bonds": ["Al–N 1.77 Å, order 1.20"], "charges_e": ["Al +0.49"], "dipole_D": 1.06, "symmetry_number": 2}}, "reaction_enthalpy_at_298_K_kJ_mol": {"ωB97M-V": -40.4, "PW6B95-D3(BJ)": -45.9, "PBE0-D3(BJ)": -43.8, "r²SCAN-D4": -48.2, "CCSD(T)": -43.7, "range": "7.8 kJ/mol, 18% of their mean size", "signs": "agree"}, "of_which_zero_point_kJ_mol": 8.1, "reaction_entropy_at_298_K_J_mol_K": 5.4, "ωB97M-V_reaction_free_energy_at_1_bar_kJ_mol": {"100 °C": -42.9, "200 °C": -44.2, "300 °C": -45.5, "400 °C": -46.9}, "paths": [{"whole_spin": "singlet", "tries": 128, "path": "The lowest found. A lower one may exist.", "stages": [{"saddle_between": "the reactants' complex and the products' complex, by descents on the potential, whose saddle is like this one", "imaginary_mode_cm-1": "127i", "enthalpy_over_the_free_reactants_at_298_K_kJ_mol": {"ωB97M-V": -15.8, "PW6B95-D3(BJ)": -25.6, "PBE0-D3(BJ)": -25.3, "r²SCAN-D4": -27.3, "CCSD(T)": -16.1, "range": "11.5 kJ/mol, 52% of their mean size", "signs": "agree"}, "of_which_zero_point_kJ_mol": 17.2, "entropy_at_298_K_J_mol_K": -184.5, "parting": ["Si–N 2.22 Å, order 0.42", "Al–H 1.73 Å, order 0.41"], "forming": ["Si–H 1.65 Å, order 0.52", "Al–N 1.88 Å, order 0.74"], "other_bonds_between_the_two": ["Si–Al 2.76 Å, order 0.21"], "charge_on_the_first_reactants_atoms_e": 0.04, "structure_Å": "C 0.00 0.00 0.00; H -0.12 -0.36 1.04; H 1.05 -0.13 -0.29; H -0.22 1.08 -0.01; N -0.88 -0.73 -0.91; C -2.28 -0.37 -0.66; H -2.56 -0.54 0.39; H -2.95 -0.98 -1.30; H -2.48 0.69 -0.90; Si -0.66 -2.93 -1.09; C 1.17 -2.84 -0.70; H 1.74 -2.28 -1.47; H 1.58 -3.86 -0.67; H 1.36 -2.36 0.27; C -0.86 -4.64 -1.90; H -0.22 -4.74 -2.79; H -0.60 -5.45 -1.20; H -1.90 -4.81 -2.23; C -1.77 -3.14 0.41; H -1.60 -2.39 1.20; H -1.57 -4.14 0.82; H -2.84 -3.11 0.14; Al -0.56 -0.74 -2.76; H 0.98 -0.68 -3.18; H -1.69 -0.06 -3.66; H -1.03 -2.39 -2.60"}], "lowest_complexes_found": [{"what": "the reactants' complex", "enthalpy_over_the_free_reactants_at_298_K_kJ_mol": {"ωB97M-V": -126.1, "PW6B95-D3(BJ)": -126.1, "PBE0-D3(BJ)": -126.1, "r²SCAN-D4": -128.0, "range": "1.9 kJ/mol, 2% of their mean size", "signs": "agree"}, "entropy_at_298_K_J_mol_K": -170.9, "parting": ["Si–N 1.82 Å, order 0.84", "Al–H 1.61 Å, order 0.94"], "forming": ["Si–H 3.28 Å, order 0.00", "Al–N 2.04 Å, order 0.51"], "charge_on_the_first_reactants_atoms_e": 0.32}]}], "rates": {"°C": [100, 200, 300, 400], "log10_rate_constant_cm3_per_molecule_and_s": {"ωB97M-V": [-13.8, -14.0, -14.1, -14.2], "PW6B95-D3(BJ)": [-12.4, -12.9, -13.2, -13.4], "PBE0-D3(BJ)": [-12.5, -13.0, -13.3, -13.4], "r²SCAN-D4": [-12.2, -12.7, -13.1, -13.3], "CCSD(T)": [-13.8, -14.0, -14.1, -14.2], "range": [1.6, 1.3, 1.0, 0.9]}, "ωB97M-V_log10_chance_per_collision": [-4.4, -4.7, -4.9, -5.0], "ωB97M-V_limited_at_300_°C_by": "a saddle", "ωB97M-V_tunnelling_factor_at_the_highest_saddle": [1.0, 1.0, 1.0, 1.0]}, "doubts": ["Some of these results are doubtful; see the notes after them."], "notes_on_the_results": {"doubts": ["Its highest saddle lies below the free reactants in electronic energy, where transition-state theory overstates the rate. No barrier was sought on the way into the complex before it."]}, "run_times": ["search over shapes, conformers and spins, with the learned potential OrbMol-v2, 4 runs (4 to 22 atoms): 13 to 74 s each on 4 vCPUs (AMD EPYC, Intel Xeon).", "ωB97X-D3(BJ) relaxations and vibrations, and single points in four functionals, in PySCF (22 atoms): 660 s on 8 vCPUs (AMD EPYC).", "ωB97X-D3(BJ) relaxations and vibrations, and single points in four functionals, in PySCF, 3 runs (4 to 14 atoms): 15 to 282 s each on 4 vCPUs (AMD EPYC).", "search for a reaction's path, with the learned potential OrbMol-v2, 2 runs (26 atoms): 451 to 1,168 s each on 16 vCPUs (AMD EPYC, Intel Xeon).", "ωB97X-D3(BJ) saddle search and vibrations, and single points in four functionals, in PySCF (26 atoms): 2,462 s on 8 vCPUs (AMD EPYC).", "ωB97X-D3(BJ) relaxation of a complex, its vibrations, and single points in four functionals, in PySCF (26 atoms): 1,530 s on 8 vCPUs (Intel Xeon).", "CCSD(T) in a triple-zeta basis, and MP2 in that and a quadruple-zeta one, in PySCF, 2 runs (22 to 26 atoms): 2,165 to 4,460 s each on 32 vCPUs (AMD EPYC).", "CCSD(T) in a triple-zeta basis, and MP2 in that and a quadruple-zeta one, in PySCF (4 atoms): 7 s on 4 vCPUs (AMD EPYC).", "CCSD(T) in a triple-zeta basis, and MP2 in that and a quadruple-zeta one, in PySCF, 2 runs (12 to 14 atoms): 265 to 525 s each on 8 vCPUs (AMD EPYC, Intel Xeon)."]}